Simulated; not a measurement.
{"formula": "Fr3MoH8", "space_group": "I-42m", "property": "magnetic ground state among collinear orders", "method": {"name": "r²SCAN", "program": "dft", "known_error": "On insulators without a U in our tests, it told rightly whether a magnet has a net moment or is an antiferromagnet in 124 of 135, missed measured ordered moments by 0.4 μB on average, and gave an order to 9 of 22 that really have none."}, "notes": ["The moments are spins alone, and a site's is that within a sphere whose radius is about 0.4 of its atom's shortest bond.", "The values with spin–orbit coupling rest on a further run, with no atom moved and the spins started along c. All the others leave it out.", "Nearly all the compounds of Fr from which the hull is built are copies of like elements' compounds, so a missing competing phase is likelier than usual."], "caution": "Some of these results are doubtful; see the notes after them.", "structure": {"cell": {"a": 7.065, "c": 8.978}, "sites": [["Fr", "2a", 0, 0, 0], ["Fr", "4d", 0, 0.5, 0.25], ["Mo", "2b", 0, 0, 0.5], ["H", "8i", 0.0971, 0.0971, 0.3375], ["H", "8i", 0.1765, 0.1765, 0.5506]], "relaxed_in": "r²SCAN", "starting_structure": "a guess, made by putting other elements into another crystal's structure, with its cell estimated from like compounds, by learned potentials and a fit to DFT's volumes"}, "values": {"magnetic_order": "antiferromagnetic", "kind_of_order_is_decided_in_this_method": true, "net_moment_μB_per_formula_unit": 0.0, "site_moments_μB": {"Mo": [0.39, -0.39]}, "with_spin_orbit": {"sizes_of_spin_moments_μB": {"Mo": 0.39}}, "without_it_on_the_same_k_points": {"sizes_of_spin_moments_μB": {"Mo": 0.39}}, "list_of_orders": [{"order": "the ground state's order (spins opposed in all of the Mo–Mo pairs at 6.72 Å and none at 7.06 Å)", "energy_meV_per_magnetic_atom": -1.5}, {"order": "spins opposed in half of the Mo–Mo pairs at 6.72 Å and half at 7.06 Å", "energy_meV_per_magnetic_atom": -0.9}, {"order": "spins opposed in half of the Mo–Mo pairs at 6.72 Å and all at 7.06 Å", "energy_meV_per_magnetic_atom": -0.8}, {"order": "parallel spins", "energy_meV_per_magnetic_atom": 0}]}, "ground_state": {"method": "r²SCAN", "program": "dft", "energy_above_hull_meV_per_atom": 0}, "notes_on_the_results": {"notes": ["By their coarse meshes of k-points, the list's energies can be several meV off.", "Spins are opposed in all of the Mo–Mo pairs at 6.72 Å and in none at 7.06 Å. The spins form alternating (001) layers, 4.5 Å apart. With its spins parallel, the net moment is 1.00 μB per formula unit, which counts the spin outside the spheres too.", "This is the lowest state found from five collinear starts. The list's distances and energies, per Mo, are from rougher runs with fewer k-points, on the structure relaxed from parallel spins. With the full k-points, and relaxed only where that promised a gain, this state lies 1.4 meV per Mo below parallel spins. Relaxing this order promised next to no gain, so its structure is the one to which the parallel start relaxed. The list leaves out the state without moments, which lies at +493.", "Without a U, the gap in r²SCAN of a compound with moments on an open d shell can be several times too narrow."]}}